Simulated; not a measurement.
{"formula": "Y3AlGe3", "space_group": "Cmcm", "property": "orbital make-up of the electronic states", "method": {"name": "r²SCAN, with Löwdin's projections of the states", "program": "our DFT code", "known_error": "In our tests on 61 crystals, our DFT code and VASP agreed within 0.05 eV on a centre and 1 point on a share nine times in ten, but another choice of orbitals often changes a share by 10 to 60% of itself, and typically moves a centre by 0.1 eV, or by 0.3 for an early metal's d and 0.7 for a metal's p."}, "notes": ["Our DFT code projects the states on free atoms' orbitals, made orthogonal by Löwdin's method, and our own script averages over energy, so counts and shares are approximate.", "A shell's centre is the mean energy of the middle 80% of its filled states, over all its element's atoms, and its marks are the means around their 10% and 90% points. Its count includes its share of the bonds, so a formally empty shell has one too.", "Energies are from the Fermi level, and states are counted down to −17 eV. A shell may have gaps between its marks, so its centre is a mean and needn't be a level. Weight in a distant band can pull a mark far out, and the centre too.", "Densities of states are of both spins, and are converged to about 5%, except beside narrow peaks and in dips. Those at the Fermi level are averaged over about 0.1 eV, so beside a steep edge they take in its tail.", "The rest of the states lies in shells that aren't named, such as most elements' outer s, or in no orbital, as between the atoms. Most metals' empty p shells aren't projected on, so their neighbours' counts and shares take in part of that weight.", "The d shell of Y is wide enough to take in part of the neighbours' states, so its weight in the filled states and at the Fermi level can be too high."], "structure": {"cell": {"a": 4.147, "b": 10.627, "c": 13.772}, "sites": [["Y", "4c", 0, 0.0183, 0.25], ["Y", "8f", 0, 0.3024, 0.1005], ["Al", "4a", 0, 0, 0], ["Ge", "4c", 0, 0.7447, 0.25], ["Ge", "8f", 0, 0.4091, 0.602]], "relaxed_in": "r²SCAN", "starting_structure": "a guess, made by putting other elements into another crystal's structure, and relaxing or resizing it with learned potentials"}, "values": {"filled_shells": {"Y 4d": {"electrons_per_atom": 2.1, "centre_eV": -2.06, "lower_mark_eV": -7.2, "upper_mark_eV": -0.3}, "Al 3p": {"electrons_per_atom": 2.1, "centre_eV": -3.38, "lower_mark_eV": -9.2, "upper_mark_eV": -0.9}, "Ge 4s": {"electrons_per_atom": 1.3, "centre_eV": -8.79, "lower_mark_eV": -10.6, "upper_mark_eV": -4.5}, "Ge 4p": {"electrons_per_atom": 3.0, "centre_eV": -2.82, "lower_mark_eV": -6.2, "upper_mark_eV": -1.0}}, "states_at_the_fermi_level_per_eV_per_atom": 0.48, "mean_states_per_eV_per_atom_in_ranges_from_the_fermi_level": {"−1.5 to 0 eV": 0.49, "−0.3 to 0 eV": 0.52, "0 to 0.3 eV": 0.39, "0 to 1.5 eV": 0.37}, "shares_at_the_fermi_level_percent": {"Y 4d": 65, "Ge 4p": 19, "Al 3p": 5, "Ge 4s": 2, "the rest": 8}, "states_at_the_fermi_level_per_eV_per_atom_of_its_element": {"Y 4d": 0.73, "Al 3p": 0.18, "Ge 4s": 0.022, "Ge 4p": 0.21}}, "ground_state": {"method": "r²SCAN", "program": "our DFT code", "energy_above_hull_meV_per_atom": 6, "magnetic_order": "none"}, "notes_on_the_results": {"notes": ["Within 1.5 eV of the Fermi level the density of states, per eV and atom and averaged over about 0.1 eV, is highest (0.78) at −0.40 eV. It stays above half of that from −0.58 to +0.18 eV. Within 1.5 eV of the Fermi level it is lowest (0.25) at +0.90 eV."]}, "run_times": {"this_property": ["Our DFT code, r²SCAN single point with density of states (14 atoms, 243 k-points, 1,445-point k-mesh for the density of states): 37 s on 16 vCPUs (AMD EPYC)."]}}